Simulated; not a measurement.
{"formula": "Gd4CoAt5", "space_group": "P-1", "property": "Bader charges", "method": {"name": "r²SCAN+rVV10, with Bader's analysis of the density", "program": "our DFT code", "known_error": "In our tests on over 100 crystals, our DFT code's and VASP's mean charges of an element differed by 0.01 e in the median, and by about 0.3 e at most, in perchlorates, where our DFT code's match a calculation with all the electrons."}, "notes": ["Sites are numbered by element in the order of the structure's list, and are given only where an element's atoms differ by 0.05 e or more.", "A Bader charge is not an oxidation state: in a salt it's usually smaller, and in an alloy it also counts how the atoms share the space.", "Our own script averages the atoms' charges, and gives any maximum of the density on a bond between two like atoms of a non-metal or metalloid to those atoms.", "Electrons between the atoms, as in an electride, count as an atom's unless the density has a maximum there.", "The values leave out spin–orbit coupling.", "The remaining notes are on the crystal's structure and ground state.", "Nearly all the compounds of At from which the hull is built are copies of like elements' compounds, so a missing competing phase is likelier than usual.", "Spin–orbit coupling, left out unless a result names it, is strong in At. In our r²SCAN tests it raised four astatides' formation energies by 0.2 eV per At atom, lowered KAtF₄'s by as much, and narrowed the astatides' gaps by up to 0.9 eV.", "r²SCAN+rVV10 can give a metal moments that are too large, or that the real one lacks, and can choose the wrong order."], "caution": "The crystal's structure or ground state is in some doubt; see the notes after the results.", "values": {"mean_charges_e": {"Gd": 1.38, "Co": -2.15, "At": -0.68}, "charges_of_unlike_sites_e": {"Gd1": 1.35, "Gd2": 1.42, "At1": -0.72, "At2": -0.65, "At3": -0.68}, "mean_basin_volumes_Å3": {"Gd": 21.0, "Co": 29.6, "At": 48.8}}, "structure": {"cell": {"a": 4.228, "b": 8.993, "c": 9.883, "alpha": 102.69, "beta": 102.18, "gamma": 91.17}, "sites": [["Gd", "2i", 0.1342, 0.0681, 0.2696], ["Gd", "2i", 0.472, 0.2037, 0.0004], ["Co", "1a", 0, 0, 0], ["At", "1c", 0, 0.5, 0], ["At", "2i", 0.3206, 0.6529, 0.6585], ["At", "2i", 0.3363, 0.1772, 0.6518]], "relaxed_in": "r²SCAN+rVV10", "starting_structure": "a guess, made by putting other elements into another crystal's structure, with its cell estimated from like compounds, by learned potentials and a fit to DFT's volumes"}, "ground_state": {"method": "r²SCAN+rVV10", "program": "our DFT code", "energy_above_hull_meV_per_atom": 0, "magnetic_order": "antiferromagnetic", "kind_of_order_is_decided_in_this_method": false}, "notes_on_the_results": {"notes": ["The remaining notes are on the crystal's structure and ground state.", "The crystal's relaxation began in space group C2/m with 10 atoms in the primitive cell, and didn't keep that symmetry.", "The magnetic order is undecided, since the lowest states are too close to rank with confidence.", "Against the structure on which the magnetic orders were first compared, the lowest one's relaxation strains the crystal by up to 1.1% and shifts atoms by up to 0.12 Å.", "The ground state's bands, in r²SCAN+rVV10, touch or overlap only slightly, and that functional can close a real gap."]}, "run_times": {"this_property": ["Our DFT code, r²SCAN+rVV10 single point with Bader charges (20 atoms, 144 k-points, spin-polarised): 10 min on 16 vCPUs (Intel Xeon)."]}}